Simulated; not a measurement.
{"property": "how strain changes a point defect's energies", "host": "polar Hf0.5Zr0.5O2 with its cations ordered", "formula": "HfZrO4", "defect": "Sr on a site of Hf paired with a vacancy of O", "symbol": "Sr_Hf–v_O", "method": "Plane-wave PAW DFT, in a supercell of 144 sites with one k-point away from Γ, Gaussian smearing of 0.01 eV and no symmetry, at 0 K and without vibrations, dispersion or spin–orbit coupling. Each charge starts from its own lowest site, structure and spin, which a search of many sites, rebonded shapes and random moves had found in r²SCAN and HSE06, without strain and with an older build. HSE06 relaxed the atoms to 0.005 eV/Å without strain, and to 0.01 at each strain of the series. DD-r²SCAN and r²SCAN each moved the atoms again, without strain. Each method has its own lattice and elastic constants, and its cutoff's middle is 510 eV in HSE06, 570 eV in DD-r²SCAN and 570 eV in r²SCAN. DD-r²SCAN is a dielectric-dependent global hybrid on r²SCAN, whose 20.5% of exact exchange is the inverse of r²SCAN's optical permittivity. Each relaxed cell was searched for lower electronic states, with an open shell's net spin held. A strained one starts from the unstrained structure and magnetic order, so another form may come lower under strain. Dipoles come from the stress less the perfect supercell's, averaged over the defect's own symmetry. Charged formation energies have Kumagai and Oba's correction, with r²SCAN's static permittivity and its slope in the strain. Their dipoles take the band edge's own slope, in place of the program's estimated offset.", "known_error": "Against measurements, and as a share of their mean size, HSE06 missed the volumes of 12 dopants in Si, Ge, GaAs and diamond by 20% on average, the pressure shifts of 16 levels in Si, Ge, GaAs and InP by 19%, and the traceless dipoles of 6 defects in Si and diamond by 26%, with every clear sign right. Most of those levels' shifts are largely the band's own. No other host was checked, and so no oxide or nitride.", "definitions": "Strain and stress are positive in tension. The conventional cell's a lies along x and its b in the plane of x and y, and tensors are listed as xx, yy, zz, yz, xz and xy. The elastic dipole is minus the formation energy's slope in the strain, with the atoms' chemical potentials fixed. The relaxation volume is that energy's slope in the pressure, where 1 Å³ is 6.24 meV/GPa. It's the crystal's change of volume at a fixed number of sites. An atom's listed neighbours are only its nearest, and may leave out bonds that are over about a tenth longer. So these volumes and the series leave out the new site that a vacancy's atom may take elsewhere, which its formation volume and enthalpy would include. A charged defect's values depend on where its electrons go, and have the Fermi level tied to the valence band's top unless they name the conduction band. Where a strain splits either edge, dipoles and slopes take its mean, while the series takes the highest valence state and the lowest conduction one. Under biaxial strain the crystal is a film on the named plane with a free face, and under uniaxial stress a bar along the named direction with free sides, both by linear elasticity. The values hold only for the printed form and its copies under the host's symmetry. Any form on an unlike site or along an unlike bond wasn't strained, though it can lie close in energy and have slopes of the other sign.", "notes": ["By the search it can also take the charge -4 and +2, at which it wasn't strained.", "All the methods share a supercell and k-point that needn't have the host's symmetry. Where an unpaired electron has nearly equal orbitals to choose from, that can pick one or turn the dipole."], "host_crystal": {"space_group": "Pc", "a_b_c_Å": {"HSE06": [5.256, 5.046, 5.072], "DD-r²SCAN": [5.242, 5.034, 5.059], "r²SCAN": [5.265, 5.051, 5.078]}, "β_in_HSE06_degrees": 90.2, "volume_per_atom_Å3": {"HSE06": 11.21, "DD-r²SCAN": 11.13, "r²SCAN": 11.25}, "bulk_modulus_GPa": {"HSE06": 215, "DD-r²SCAN": 227, "r²SCAN": 214}, "elastic_constants_in_HSE06_GPa": {"C11": 370, "C12": 141, "C13": 105, "C22": 415, "C23": 132, "C25": 3, "C33": 406, "C35": 3, "C44": 95, "C46": -2, "C55": 88, "C66": 130}, "band_gap_eV": {"HSE06": 5.63, "DD-r²SCAN": 6.36, "r²SCAN": 4.47}, "gap_under_pressure_meV_per_GPa": {"HSE06": 10.9, "DD-r²SCAN": 13.5, "r²SCAN": 13.0}, "dipole_to_add_per_unit_charge_for_the_conduction_band_in_HSE06_eV": [-0.3, 3.6, 4.3, 0.0, 0.6, 0.0]}, "states": [{"charge": 0, "net_spin_μB": 0, "structure_in_HSE06": {"point_group_within_0.1_Å": "1", "in_words": "One Sr has 6 O at 2.31 to 2.50 Å and 1 O at 2.81 Å, and lies 0.24 Å from a site of Hf, which in the perfect crystal has 7 neighbours at a mean 2.15 Å. A site of O, which in the perfect crystal has 3 neighbours at a mean 2.11 Å, is empty, with 1 Sr at 1.83 Å, 1 Hf at 2.38 Å and 1 Zr at 2.38 Å from its middle. The host's other largest moves are O by 0.37 Å and O by 0.33 Å.", "nearest_atoms_Å": ["Sr 0.36 -0.75 0.36", "O -1.04 2.75 -0.90", "O -1.00 -2.04 1.70", "O 2.33 0.21 -0.50", "Hf -2.31 1.83 0.46", "Zr 0.27 1.86 -2.39", "O 1.11 0.13 2.47", "O -1.17 -2.04 -1.02", "O 1.69 -2.39 -0.98", "O 1.79 -2.33 1.69", "O -1.45 0.68 1.96"]}, "Bader_charges_and_volumes_in_HSE06": "Sr +1.60 e and 15.7 Å³; the perfect host's Hf +2.78 e and 9.7 Å³; the perfect host's O -1.38 e and 11.9 Å³; the perfect host's Zr +2.74 e and 9.8 Å³", "elastic_dipole_eV": {"HSE06": [11.1, 9.7, 16.3, -0.5, 0.0, 0.2], "DD-r²SCAN": [11.9, 9.7, 16.6, -0.3, -0.1, 0.1], "r²SCAN": [11.6, 9.4, 16.0, -0.4, -0.2, 0.2]}, "relaxation_volume_Å3": {"HSE06": 9.3, "DD-r²SCAN": 9.1, "r²SCAN": 9.3}, "slopes_of_the_formation_energy": {"meV_per_%_of_biaxial_strain": {"(0 0 1)": {"HSE06": -113, "DD-r²SCAN": -117, "r²SCAN": -113}}, "meV_per_%_of_strain_under_uniaxial_stress": {"[1 0 0]": {"HSE06": -57, "DD-r²SCAN": -61, "r²SCAN": -60}}}}, {"charge": -1, "net_spin_μB": 1, "structure_in_HSE06": {"point_group_within_0.04_Å": "1", "in_words": "One Sr has 6 O at 2.33 to 2.54 Å, and lies 0.26 Å from a site of Hf, which in the perfect crystal has 7 neighbours at a mean 2.15 Å. A site of O, which in the perfect crystal has 3 neighbours at a mean 2.11 Å, is empty, with 1 Sr at 1.81 Å, 1 Zr at 2.25 Å and 1 Hf at 2.26 Å from its middle. The host's other largest moves are O by 0.33 Å. The largest moments, in μB, are 0.34 on Zr, 0.19 on Hf and 0.16 on Sr.", "nearest_atoms_Å": ["Sr 0.36 -0.75 0.35", "Hf -2.20 1.83 0.38", "Zr 0.21 1.80 -2.27", "O -1.00 -2.05 1.71", "O 2.36 0.19 -0.50", "O 1.11 0.11 2.48", "O -1.18 -2.06 -1.00", "O 1.69 -2.41 -0.98", "O 1.80 -2.34 1.70"]}, "Bader_charges_and_volumes_in_HSE06": "Sr +1.54 e and 15.4 Å³", "elastic_dipole_eV": {"HSE06": [9.7, 13.8, 15.8, -1.0, 0.9, 0.5], "DD-r²SCAN": [10.7, 14.4, 16.4, -0.8, 1.0, 0.5], "r²SCAN": [10.2, 13.7, 15.9, -0.9, 0.8, 0.5]}, "relaxation_volume_Å3": {"HSE06": 9.6, "DD-r²SCAN": 9.7, "r²SCAN": 9.9}, "relaxation_volume_with_the_Fermi_level_at_the_conduction_band_Å3": {"HSE06": 7.9, "DD-r²SCAN": 7.6, "r²SCAN": 7.8}, "slopes_of_the_formation_energy": {"meV_per_%_of_biaxial_strain": {"(0 0 1)": {"HSE06": -143, "DD-r²SCAN": -153, "r²SCAN": -143}}, "meV_per_%_of_strain_under_uniaxial_stress": {"[1 0 0]": {"HSE06": -32, "DD-r²SCAN": -35, "r²SCAN": -34}}}}, {"charge": -2, "net_spin_μB": 0, "structure_in_HSE06": {"point_group_within_0.1_Å": "1", "in_words": "One Sr has 6 O at 2.33 to 2.55 Å, and lies 0.25 Å from a site of Hf, which in the perfect crystal has 7 neighbours at a mean 2.15 Å. A site of O, which in the perfect crystal has 3 neighbours at a mean 2.11 Å, is empty, with 1 Sr at 1.81 Å, 1 Zr at 2.15 Å and 1 Hf at 2.15 Å from its middle. The host's other largest moves are O by 0.33 Å.", "nearest_atoms_Å": ["Sr 0.36 -0.75 0.34", "Hf -2.11 1.80 0.33", "Zr 0.14 1.76 -2.19", "O -1.00 -2.05 1.72", "O 2.38 0.18 -0.49", "O 1.11 0.10 2.49", "O -1.19 -2.09 -0.99", "O 1.69 -2.42 -0.98", "O 1.80 -2.35 1.70"]}, "Bader_charges_and_volumes_in_HSE06": "Sr +1.52 e and 15.1 Å³", "elastic_dipole_eV": {"HSE06": [9.5, 18.5, 17.8, -2.2, 0.5, 0.5], "DD-r²SCAN": [10.7, 19.5, 18.6, -2.0, 0.5, 0.6], "r²SCAN": [9.9, 18.1, 17.9, -2.0, 0.3, 0.5]}, "relaxation_volume_Å3": {"HSE06": 11.1, "DD-r²SCAN": 11.3, "r²SCAN": 11.3}, "relaxation_volume_with_the_Fermi_level_at_the_conduction_band_Å3": {"HSE06": 7.6, "DD-r²SCAN": 7.0, "r²SCAN": 7.1}, "slopes_of_the_formation_energy": {"meV_per_%_of_biaxial_strain": {"(0 0 1)": {"HSE06": -176, "DD-r²SCAN": -190, "r²SCAN": -172}}, "meV_per_%_of_strain_under_uniaxial_stress": {"[1 0 0]": {"HSE06": -13, "DD-r²SCAN": -16, "r²SCAN": -13}}}}], "levels": [{"transition": "(0/-1)", "above_the_valence_band_eV": {"HSE06": 4.23, "DD-r²SCAN": 4.57, "r²SCAN": 3.41}, "growth_of_its_distance_from_the_valence_band_meV_per_GPa": {"HSE06": 2, "DD-r²SCAN": 4, "r²SCAN": 3}, "growth_of_its_distance_from_the_conduction_band_meV_per_GPa": {"HSE06": 9, "DD-r²SCAN": 10, "r²SCAN": 10}}, {"transition": "(-1/-2)", "above_the_valence_band_eV": {"HSE06": 4.8, "DD-r²SCAN": 5.26, "r²SCAN": 4.02}, "growth_of_its_distance_from_the_valence_band_meV_per_GPa": {"HSE06": 9, "DD-r²SCAN": 10, "r²SCAN": 9}, "growth_of_its_distance_from_the_conduction_band_meV_per_GPa": {"HSE06": 2, "DD-r²SCAN": 4, "r²SCAN": 4}}], "agreement_of_the_methods": "Each of the defect's volumes and slopes has 3 methods. Of the 14 that aren't close to zero, they agree on every sign, and their range is a median 7% of the largest size. They agree on the order of the charges' volumes.", "series_in_HSE06": {"hydrostatic_pressure": {"volume_change_%": [-1.5, 0.0, 1.5], "pressure_GPa": [3.38, 0.0, -3.06], "band_gap_eV": [5.668, 5.627, 5.598], "charge_0": {"change_in_formation_energy_meV": [185, 0, -189], "mean_distance_from_Sr_to_its_6_nearest_O_Å": [2.407, 2.416, 2.426], "mean_distance_from_an_empty_site_of_O_to_its_neighbours_Å": [2.175, 2.195, 2.215]}, "charge_-1": {"change_in_formation_energy_meV": [194, 0, -193], "mean_distance_from_Sr_to_its_6_nearest_O_Å": [2.421, 2.432, 2.443], "mean_distance_from_an_empty_site_of_O_to_its_neighbours_Å": [2.088, 2.106, 2.124]}, "charge_-2": {"change_in_formation_energy_meV": [227, 0, -221], "mean_distance_from_Sr_to_its_6_nearest_O_Å": [2.427, 2.439, 2.452], "mean_distance_from_an_empty_site_of_O_to_its_neighbours_Å": [2.022, 2.035, 2.049]}, "(0/-1)_above_the_valence_band_eV": [4.244, 4.235, 4.23], "(-1/-2)_above_the_valence_band_eV": [4.834, 4.802, 4.774]}, "biaxial_strain_on_(0 0 1)": {"strain_%": [-2.0, -1.0, 0.0, 1.0, 2.0], "stress_GPa": [-10.21, -4.89, 0.0, 4.36, 8.01], "volume_change_per_unit_strain": 1.42, "band_gap_eV": [5.648, 5.638, 5.627, 5.625, 5.643], "rise_of_the_valence_top_beyond_its_mean_slope_meV": [0, -1, 0, -4, -19], "charge_0": {"change_in_formation_energy_meV": [181, 103, 0, -120, -249], "mean_distance_from_Sr_to_its_6_nearest_O_Å": [2.402, 2.408, 2.416, 2.425, 2.436], "mean_distance_from_an_empty_site_of_O_to_its_neighbours_Å": [2.16, 2.177, 2.195, 2.212, 2.229]}, "charge_-1": {"change_in_formation_energy_meV": [246, 136, 0, -147, -289], "mean_distance_from_Sr_to_its_6_nearest_O_Å": [2.412, 2.421, 2.432, 2.443, 2.456], "mean_distance_from_an_empty_site_of_O_to_its_neighbours_Å": [2.076, 2.091, 2.106, 2.121, 2.134]}, "charge_-2": {"change_in_formation_energy_meV": [314, 170, 0, -178, -343], "mean_distance_from_Sr_to_its_6_nearest_O_Å": [2.417, 2.428, 2.439, 2.452, 2.465], "mean_distance_from_an_empty_site_of_O_to_its_neighbours_Å": [2.013, 2.024, 2.035, 2.046, 2.054]}, "(0/-1)_above_the_valence_band_eV": [4.3, 4.267, 4.235, 4.207, 4.194], "(-1/-2)_above_the_valence_band_eV": [4.87, 4.837, 4.802, 4.771, 4.748]}, "uniaxial_stress_along_[1 0 0]": {"strain_%": [-1.0, 0.0, 1.0], "stress_GPa": [-3.24, 0.0, 2.98], "volume_change_per_unit_strain": 0.55, "band_gap_eV": [5.607, 5.627, 5.648], "charge_0": {"change_in_formation_energy_meV": [53, 0, -59], "mean_distance_from_Sr_to_its_6_nearest_O_Å": [2.411, 2.416, 2.421], "mean_distance_from_an_empty_site_of_O_to_its_neighbours_Å": [2.188, 2.195, 2.202]}, "charge_-1": {"change_in_formation_energy_meV": [29, 0, -34], "mean_distance_from_Sr_to_its_6_nearest_O_Å": [2.427, 2.432, 2.436], "mean_distance_from_an_empty_site_of_O_to_its_neighbours_Å": [2.099, 2.106, 2.113]}, "charge_-2": {"change_in_formation_energy_meV": [11, 0, -16], "mean_distance_from_Sr_to_its_6_nearest_O_Å": [2.434, 2.439, 2.444], "mean_distance_from_an_empty_site_of_O_to_its_neighbours_Å": [2.03, 2.035, 2.04]}, "(0/-1)_above_the_valence_band_eV": [4.21, 4.235, 4.259], "(-1/-2)_above_the_valence_band_eV": [4.784, 4.802, 4.82]}}, "run_times": ["HSE06 relaxation and search for lower states of the perfect supercell, in the DFT code (144 atoms): 38 s on one H100.", "HSE06 relaxation and search for lower states, in the DFT code, 3 runs (143 atoms): 40 to 60 s each on one H100.", "HSE06 relaxations and searches for lower states under strain of the perfect supercell, in the DFT code, 2 runs (144 atoms): 71 to 140 s each on one H200.", "HSE06 relaxations and searches for lower states under strain of the perfect supercell, in the DFT code (144 atoms): 72 s on one H100.", "HSE06 relaxations and searches for lower states under strain, in the DFT code, 3 runs (143 atoms): 214 to 300 s each on one H100.", "DD-r²SCAN relaxation and search for lower states of the perfect supercell, in the DFT code (144 atoms): 51 s on one H100.", "DD-r²SCAN relaxation and search for lower states, in the DFT code, 3 runs (143 atoms): 51 to 90 s each on one H100.", "r²SCAN relaxation and search for lower states of the perfect supercell, in the DFT code (144 atoms): 185 s on 8 vCPUs (AMD EPYC).", "r²SCAN relaxation and search for lower states, in the DFT code, 3 runs (143 atoms): 370 to 761 s each on 8 vCPUs (AMD EPYC 9755)."]}